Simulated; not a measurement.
{"material": "P6₃/mmc GaS(0001) on P-1 Te₃SeO₈(001)", "family": "junctions of semiconductors and insulators", "design": {"substrate": "Te3SeO8", "film": "GaS", "fit": 1}, "method": "One abrupt interface between two stoichiometric slabs in vacuum, at 0 K, with the film strained to the substrate. Each crystal was relaxed beforehand in r²SCAN+rVV10 in VASP. The learned potential PET-MAD ranked its faces and endings, and with D3 chose the arrangement, and but for a ferromagnet set the film's thinning and inner displacements and each slab's far face, which DFT holds as they are. r²SCAN+rVV10 in our DFT code (PAW, 480 eV, dipole correction) relaxed up to 6 Å on each side of the interface, and the same atoms of each slab alone, for up to three pairs of endings. The values are those of the pair with the highest work of separation less what its two cuts cost in the potential. Band edges are those of the unstrained bulk crystals in HSE06, plus any spin–orbit shift from r²SCAN in VASP, lined up by the atoms' potentials in each slab's middle, and followed to the interface along any field there.", "check_against_measurements": {"summary": "The valence offsets were compared with published measurements on 103 pairs, whatever face was measured, and the conduction offsets on 40, many of them derived from measured gaps. They were 0.91 and 0.93 eV off (root mean square). Half of the valence offsets were within 0.38 eV, but 19 missed by over 1 eV, and the worst by 3.9 eV. Sorted afterwards, those with a face that is said to be made neutral by a partly filled plane, or with a warning of a field, did no better than predicting no change, and those with a gap of over 6 eV were about 1.2 eV off. The work and the dipole are unchecked. About a fifth of the library was added after this comparison: most of its magnets, ordered alloys and semimetals, every crystal of over 24 atoms, and those with Pr, Nd or a noble gas.", "properties": {"valence offset": {"bar": "missed, with a mean error in a change of 0.92 eV, against a bar of 0.35 and 1.76 for predicting no change", "least_change_taken_as_resolved": "0.95 eV"}, "conduction offset": {"bar": "missed, with a mean error in a change of 0.70 eV, against a bar of 0.35 and 1.42 for predicting no change", "least_change_taken_as_resolved": "0.95 eV"}}}, "warnings": ["Nothing tests whether the two crystals would react, or whether this interface could be grown. Other faces, endings or oxygen contents can give very different values."], "substrate": {"formula": "Te3SeO8", "space_group": "P-1", "lattice_lengths_A": [4.82, 6.884, 11.48], "face": "(001)", "cells_in_the_ending": 1, "outer_planes_before_relaxing": "SeO, O at 0.8 Å, TeO₂ at 1.5 Å, TeO₂ at 2.8 Å", "hse06_gap_eV": 3.92, "spin_orbit_coupling_included": true, "bare_ionisation_energy_eV": 6.85, "bare_electron_affinity_eV": 2.94}, "film": {"formula": "GaS", "space_group": "P6_3/mmc", "lattice_lengths_A": [3.578, 3.578, 15.471], "face": "(0001)", "cells_in_the_ending": 1, "outer_planes_before_relaxing": "S, Ga at 1.1 Å", "hse06_gap_eV": 2.28, "spin_orbit_coupling_included": true, "bare_ionisation_energy_eV": 6.1, "bare_electron_affinity_eV": 3.82}, "fit": "8 cells of GaS(0001) on 3 of Te₃SeO₈(001), with [1-540] along [110], in 93.4 Å² and 240 atoms; the film is strained by +4.3% and +1.0% in the plane and −1.3% along its normal", "values": {"valence_offset_eV": 0.76, "conduction_offset_eV": -0.88, "work_of_separation_J_per_m2": 0.19, "shortest_distance_across_A": 3.21, "interface_dipole_eV": 0.01, "alignment": "straddling (type I), with the lower conduction edge in GaS and the higher valence edge in GaS"}, "standard_errors": {}, "definitions": {"valence_offset_eV": "The film's valence edge less the substrate's.", "conduction_offset_eV": "The film's conduction edge less the substrate's.", "work_of_separation_J_per_m2": "The energy to part the interface into two relaxed slabs, with the film still strained.", "shortest_distance_across_A": "The shortest distance between an atom of the substrate and one of the film.", "interface_dipole_eV": "How far joining raises the film's levels against the substrate's, from where a common vacuum level puts them."}, "search": ["the learned potential PET-MAD, with D3's dispersion, relaxed 32 placings, and has a work of separation of 0.21 J/m² for this one", "Te₃SeO₈ ends, before relaxing and in one cell of its face, in SeO, O at 0.8 Å, TeO₂ at 1.5 Å, TeO₂ at 2.8 Å", "GaS ends, before relaxing and in one cell of its face, in S, Ga at 1.1 Å"], "other_endings": [], "bonding": "shortest distance across 3.21 Å (S–O, the film's atom first); contacts within 1.17 times their covalent radii and 0.7 Å of both atoms' shortest: none", "structure": {"cell_A": [[7.194, 6.462, 0.0], [-7.265, 6.462, 0.0], [0.0, 0.0, 57.6]], "symbols": "O Se O Te O O Te O O Te O O O O Te O O Te O O Te O Se O O Se O Te O O Te O O Te O O O O Te O O Te O O Te O Se O O Se O Te O O Te O O Te O O O O Te O O Te O O Te O Se O O Se O Te O O Te O O Te O O O O Te O O Te O O Te O Se O O Se O Te O O Te O O Te O O O O Te O O Te O O Te O Se O O Se O Te O O Te O O Te O O O O Te O O Te O O Te O Se O S Ga Ga S S Ga Ga S S Ga Ga S S Ga Ga S S Ga Ga S S Ga Ga S S Ga Ga S S Ga Ga S S Ga Ga S S Ga Ga S S Ga Ga S S Ga Ga S S Ga Ga S S Ga Ga S S Ga Ga S S Ga Ga S S Ga Ga S S Ga Ga S S Ga Ga S S Ga Ga S S Ga Ga S S Ga Ga S S Ga Ga S S Ga Ga S", "substrate_atoms": 144, "positions_from_the_learned_potential_A": [[-0.65, 7.45, 7.1], [0.59, 8.59, 7.37], [-0.3, 9.96, 7.92], [-6.5, 6.08, 8.45], [-4.91, 5.04, 8.5], [1.36, 8.03, 8.77], [-3.92, 3.76, 9.74], [-1.16, 7.27, 9.89], [-0.26, 11.63, 10.0], [0.38, 7.46, 11.1], [-0.11, 9.31, 11.15], [-4.78, 4.71, 11.32], [-0.75, 6.94, 12.57], [1.79, 8.77, 12.69], [1.29, 10.6, 12.77], [1.91, 6.48, 13.85], [-4.37, 4.36, 13.95], [-1.63, 7.85, 14.12], [0.31, 10.02, 15.08], [-0.63, 6.55, 15.33], [-3.85, 5.53, 15.38], [1.95, 8.09, 15.96], [1.05, 9.47, 16.52], [2.3, 10.62, 16.76], [-2.83, 5.75, 18.27], [-1.58, 6.9, 18.51], [2.34, 8.28, 19.06], [-3.87, 4.38, 19.65], [0.1, 9.82, 19.7], [-5.66, 6.35, 19.95], [1.1, 8.52, 20.9], [-3.35, 5.55, 21.07], [2.38, 9.89, 21.17], [0.56, 12.23, 22.26], [2.5, 7.6, 22.34], [0.22, 9.43, 22.46], [-2.95, 5.21, 23.72], [-0.42, 7.05, 23.88], [-0.91, 8.9, 23.92], [-5.1, 4.74, 25.01], [0.63, 9.1, 25.12], [-3.82, 6.14, 25.28], [2.96, 8.34, 26.13], [-0.47, 11.31, 26.53], [1.13, 10.29, 26.56], [-5.11, 6.37, 27.09], [-1.14, 7.77, 27.65], [0.14, 8.88, 27.9], [-5.47, 7.45, 7.1], [-4.23, 8.59, 7.37], [2.15, 3.5, 7.92], [3.14, 6.08, 8.45], [4.73, 5.04, 8.5], [-3.46, 8.03, 8.77], [-1.54, 10.22, 9.74], [-5.98, 7.27, 9.89], [2.18, 5.16, 10.0], [-4.44, 7.46, 11.1], [2.34, 2.85, 11.15], [4.86, 4.71, 11.32], [-5.57, 6.94, 12.57], [-3.03, 8.77, 12.69], [3.73, 4.14, 12.77], [-2.91, 6.48, 13.85], [-2.0, 10.82, 13.95], [0.82, 1.39, 14.12], [2.76, 3.56, 15.08], [-5.45, 6.55, 15.33], [5.79, 5.53, 15.38], [-2.87, 8.09, 15.96], [-3.77, 9.47, 16.52], [-2.52, 10.62, 16.76], [-0.45, 12.21, 18.27], [-6.4, 6.9, 18.51], [-2.48, 8.28, 19.06], [-1.5, 10.84, 19.65], [2.55, 3.36, 19.7], [3.98, 6.35, 19.95], [-3.72, 8.52, 20.9], [-0.98, 12.02, 21.07], [-2.44, 9.89, 21.17], [3.01, 5.77, 22.26], [-2.32, 7.6, 22.34], [2.67, 2.97, 22.46], [-0.57, 11.67, 23.72], [-5.24, 7.06, 23.88], [1.54, 2.45, 23.93], [4.55, 4.75, 25.0], [-4.17, 9.11, 25.11], [5.82, 6.15, 25.27], [-1.87, 8.34, 26.23], [1.99, 4.83, 26.53], [3.61, 3.83, 26.56], [4.53, 6.38, 27.08], [1.34, 1.32, 27.63], [2.66, 2.39, 27.87], [4.17, 7.45, 7.1], [-1.79, 2.13, 7.37], [-2.67, 3.5, 7.92], [-1.68, 6.08, 8.45], [-0.09, 5.04, 8.5], [-1.02, 1.57, 8.77], [0.9, 3.76, 9.74], [3.66, 7.27, 9.89], [-2.64, 5.16, 10.0], [5.2, 7.46, 11.1], [-2.48, 2.85, 11.15], [0.04, 4.71, 11.32], [4.07, 6.94, 12.57], [-0.58, 2.31, 12.69], [-1.09, 4.14, 12.77], [6.73, 6.48, 13.85], [0.45, 4.36, 13.95], [3.19, 7.85, 14.12], [-2.06, 3.56, 15.08], [4.19, 6.55, 15.33], [0.97, 5.53, 15.38], [-0.43, 1.63, 15.96], [-1.32, 3.0, 16.52], [-0.07, 4.16, 16.76], [1.99, 5.75, 18.27], [3.24, 6.9, 18.51], [-0.03, 1.82, 19.06], [0.95, 4.38, 19.65], [-2.27, 3.36, 19.7], [-0.84, 6.35, 19.95], [-1.28, 2.06, 20.9], [1.47, 5.55, 21.07], [0.01, 3.43, 21.17], [-1.81, 5.77, 22.26], [0.12, 1.14, 22.34], [-2.15, 2.97, 22.46], [1.87, 5.22, 23.72], [4.41, 7.05, 23.87], [3.91, 8.9, 23.93], [-0.28, 4.74, 25.03], [-1.73, 2.64, 25.12], [1.0, 6.13, 25.3], [0.6, 1.9, 26.22], [-2.85, 4.84, 26.53], [-1.25, 3.81, 26.58], [-0.28, 6.38, 27.11], [3.65, 7.77, 27.58], [-2.28, 2.4, 27.89], [-0.02, 0.55, 50.5], [-5.47, 5.92, 49.46], [-5.47, 5.92, 47.02], [-0.02, 0.55, 45.98], [-5.47, 5.91, 42.86], [-0.02, 0.54, 41.82], [-0.02, 0.54, 39.38], [-5.47, 5.91, 38.35], [-0.01, 0.55, 35.22], [-5.46, 5.91, 34.19], [-5.46, 5.91, 31.74], [-0.02, 0.54, 30.74], [-1.84, 3.78, 50.5], [-0.03, 2.69, 49.46], [-0.03, 2.69, 47.02], [-1.84, 3.78, 45.98], [-0.03, 2.68, 42.86], [-1.84, 3.77, 41.82], [-1.84, 3.77, 39.38], [-0.03, 2.67, 38.35], [-1.84, 3.78, 35.22], [-0.03, 2.69, 34.19], [-0.03, 2.7, 31.75], [-1.83, 3.8, 30.7], [-3.67, 7.01, 50.5], [-1.86, 5.92, 49.46], [-1.86, 5.92, 47.02], [-3.67, 7.01, 45.98], [-1.86, 5.91, 42.86], [-3.67, 7.0, 41.82], [-3.67, 7.0, 39.38], [-1.86, 5.91, 38.35], [-3.66, 7.01, 35.22], [-1.85, 5.92, 34.19], [-1.86, 5.92, 31.75], [-3.67, 7.01, 30.69], [1.77, 3.78, 50.5], [-3.68, 9.15, 49.46], [-3.68, 9.15, 47.02], [1.77, 3.78, 45.98], [-3.68, 9.14, 42.86], [1.77, 3.77, 41.82], [1.77, 3.77, 39.38], [-3.68, 9.14, 38.35], [1.78, 3.78, 35.22], [-3.68, 9.15, 34.18], [-3.68, 9.15, 31.72], [1.77, 3.79, 30.7], [-0.05, 7.01, 50.5], [1.76, 5.92, 49.46], [1.76, 5.92, 47.02], [-0.05, 7.01, 45.98], [1.76, 5.91, 42.86], [-0.05, 7.0, 41.82], [-0.05, 7.0, 39.38], [1.76, 5.91, 38.35], [-0.05, 7.01, 35.22], [1.76, 5.91, 34.2], [1.75, 5.91, 31.77], [-0.04, 7.01, 30.73], [-1.88, 10.24, 50.5], [-0.07, 9.15, 49.46], [-0.07, 9.15, 47.02], [-1.88, 10.24, 45.98], [-0.07, 9.14, 42.86], [-1.88, 10.23, 41.82], [-1.88, 10.23, 39.38], [-0.07, 9.14, 38.35], [-1.87, 10.24, 35.22], [-0.06, 9.15, 34.17], [-0.06, 9.16, 31.72], [-1.88, 10.24, 30.67], [3.56, 7.01, 50.5], [5.37, 5.92, 49.46], [5.37, 5.92, 47.02], [3.56, 7.01, 45.98], [5.37, 5.91, 42.86], [3.56, 7.0, 41.82], [3.56, 7.0, 39.38], [5.37, 5.91, 38.35], [3.57, 7.01, 35.22], [5.38, 5.91, 34.2], [5.38, 5.89, 31.76], [3.57, 7.0, 30.77], [1.74, 10.24, 50.5], [3.55, 9.15, 49.46], [3.55, 9.15, 47.02], [1.74, 10.24, 45.98], [3.55, 9.14, 42.86], [1.74, 10.23, 41.82], [1.74, 10.23, 39.38], [3.55, 9.14, 38.35], [1.74, 10.24, 35.22], [3.55, 9.15, 34.18], [3.56, 9.18, 31.74], [1.75, 10.25, 30.67]], "relaxed_positions_A": [[-0.65, 7.45, 7.1], [0.59, 8.59, 7.37], [-0.3, 9.96, 7.92], [-6.5, 6.08, 8.45], [-4.91, 5.04, 8.5], [1.36, 8.03, 8.77], [-3.92, 3.76, 9.74], [-1.16, 7.27, 9.89], [-0.26, 11.63, 10.0], [0.38, 7.46, 11.1], [-0.11, 9.31, 11.15], [-4.78, 4.71, 11.32], [-0.75, 6.94, 12.57], [1.79, 8.77, 12.69], [1.29, 10.6, 12.77], [1.91, 6.48, 13.85], [-4.37, 4.36, 13.95], [-1.63, 7.85, 14.12], [0.31, 10.02, 15.08], [-0.63, 6.55, 15.33], [-3.85, 5.53, 15.38], [1.95, 8.09, 15.96], [1.05, 9.47, 16.52], [2.3, 10.62, 16.76], [-2.83, 5.75, 18.27], [-1.58, 6.9, 18.51], [2.34, 8.28, 19.06], [-3.87, 4.38, 19.65], [0.1, 9.82, 19.7], [-5.66, 6.35, 19.95], [1.1, 8.52, 20.9], [-3.35, 5.55, 21.07], [2.38, 9.89, 21.17], [0.56, 12.23, 22.26], [2.5, 7.6, 22.34], [0.22, 9.43, 22.46], [-2.94, 5.22, 23.72], [-0.4, 7.05, 23.85], [-0.91, 8.89, 23.91], [-5.11, 4.75, 25.01], [0.63, 9.1, 25.11], [-3.82, 6.13, 25.28], [2.95, 8.34, 26.13], [-0.47, 11.29, 26.5], [1.13, 10.28, 26.54], [-5.11, 6.36, 27.09], [-1.14, 7.78, 27.64], [0.14, 8.88, 27.88], [-5.47, 7.45, 7.1], [-4.23, 8.59, 7.37], [2.15, 3.5, 7.92], [3.14, 6.08, 8.45], [4.73, 5.04, 8.5], [-3.46, 8.03, 8.77], [-1.54, 10.22, 9.74], [-5.98, 7.27, 9.89], [2.18, 5.16, 10.0], [-4.44, 7.46, 11.1], [2.34, 2.85, 11.15], [4.86, 4.71, 11.32], [-5.57, 6.94, 12.57], [-3.03, 8.77, 12.69], [3.73, 4.14, 12.77], [-2.91, 6.48, 13.85], [-2.0, 10.82, 13.95], [0.82, 1.39, 14.12], [2.76, 3.56, 15.08], [-5.45, 6.55, 15.33], [5.79, 5.53, 15.38], [-2.87, 8.09, 15.96], [-3.77, 9.47, 16.52], [-2.52, 10.62, 16.76], [-0.45, 12.21, 18.27], [-6.4, 6.9, 18.51], [-2.48, 8.28, 19.06], [-1.5, 10.84, 19.65], [2.55, 3.36, 19.7], [3.98, 6.35, 19.95], [-3.72, 8.52, 20.9], [-0.98, 12.02, 21.07], [-2.44, 9.89, 21.17], [3.01, 5.77, 22.26], [-2.32, 7.6, 22.34], [2.67, 2.97, 22.46], [-0.56, 11.68, 23.71], [-5.21, 7.05, 23.85], [1.55, 2.43, 23.92], [4.54, 4.75, 25.0], [-4.17, 9.11, 25.1], [5.82, 6.14, 25.27], [-1.88, 8.35, 26.22], [1.99, 4.82, 26.5], [3.61, 3.82, 26.54], [4.52, 6.38, 27.07], [1.35, 1.32, 27.63], [2.66, 2.39, 27.85], [4.17, 7.45, 7.1], [-1.79, 2.13, 7.37], [-2.67, 3.5, 7.92], [-1.68, 6.08, 8.45], [-0.09, 5.04, 8.5], [-1.02, 1.57, 8.77], [0.9, 3.76, 9.74], [3.66, 7.27, 9.89], [-2.64, 5.16, 10.0], [5.2, 7.46, 11.1], [-2.48, 2.85, 11.15], [0.04, 4.71, 11.32], [4.07, 6.94, 12.57], [-0.58, 2.31, 12.69], [-1.09, 4.14, 12.77], [6.73, 6.48, 13.85], [0.45, 4.36, 13.95], [3.19, 7.85, 14.12], [-2.06, 3.56, 15.08], [4.19, 6.55, 15.33], [0.97, 5.53, 15.38], [-0.43, 1.63, 15.96], [-1.32, 3.0, 16.52], [-0.07, 4.16, 16.76], [1.99, 5.75, 18.27], [3.24, 6.9, 18.51], [-0.03, 1.82, 19.06], [0.95, 4.38, 19.65], [-2.27, 3.36, 19.7], [-0.84, 6.35, 19.95], [-1.28, 2.06, 20.9], [1.47, 5.55, 21.07], [0.01, 3.43, 21.17], [-1.81, 5.77, 22.26], [0.12, 1.14, 22.34], [-2.15, 2.97, 22.46], [1.88, 5.22, 23.72], [4.43, 7.05, 23.84], [3.92, 8.89, 23.92], [-0.28, 4.74, 25.03], [-1.73, 2.64, 25.11], [1.0, 6.12, 25.29], [0.59, 1.89, 26.23], [-2.85, 4.82, 26.5], [-1.25, 3.81, 26.55], [-0.3, 6.38, 27.1], [3.64, 7.76, 27.57], [-2.28, 2.41, 27.87], [-0.02, 0.54, 50.51], [-5.47, 5.91, 49.47], [-5.47, 5.91, 47.02], [-0.02, 0.54, 45.99], [-5.47, 5.9, 42.86], [-0.02, 0.53, 41.83], [-0.02, 0.53, 39.38], [-5.47, 5.9, 38.35], [-0.01, 0.55, 35.22], [-5.46, 5.91, 34.2], [-5.46, 5.91, 31.76], [-0.03, 0.54, 30.76], [-1.84, 3.77, 50.51], [-0.03, 2.68, 49.47], [-0.03, 2.68, 47.02], [-1.84, 3.77, 45.99], [-0.03, 2.67, 42.86], [-1.84, 3.76, 41.83], [-1.84, 3.76, 39.38], [-0.03, 2.67, 38.35], [-1.84, 3.78, 35.22], [-0.03, 2.68, 34.2], [-0.03, 2.7, 31.76], [-1.83, 3.8, 30.73], [-3.67, 7.0, 50.51], [-1.86, 5.91, 49.47], [-1.86, 5.91, 47.02], [-3.67, 7.0, 45.99], [-1.86, 5.9, 42.86], [-3.67, 6.99, 41.83], [-3.67, 6.99, 39.38], [-1.86, 5.9, 38.35], [-3.66, 7.01, 35.22], [-1.85, 5.92, 34.2], [-1.86, 5.92, 31.77], [-3.66, 7.0, 30.72], [1.77, 3.77, 50.51], [-3.68, 9.14, 49.47], [-3.68, 9.14, 47.02], [1.77, 3.77, 45.99], [-3.68, 9.13, 42.86], [1.77, 3.76, 41.83], [1.77, 3.76, 39.38], [-3.68, 9.13, 38.35], [1.78, 3.78, 35.22], [-3.68, 9.15, 34.19], [-3.68, 9.14, 31.74], [1.77, 3.78, 30.72], [-0.05, 7.0, 50.51], [1.76, 5.91, 49.47], [1.76, 5.91, 47.02], [-0.05, 7.0, 45.99], [1.76, 5.9, 42.86], [-0.05, 6.99, 41.83], [-0.05, 6.99, 39.38], [1.76, 5.9, 38.35], [-0.05, 7.01, 35.22], [1.76, 5.91, 34.21], [1.76, 5.9, 31.78], [-0.04, 7.0, 30.75], [-1.88, 10.23, 50.51], [-0.07, 9.14, 49.47], [-0.07, 9.14, 47.02], [-1.88, 10.24, 45.99], [-0.07, 9.13, 42.86], [-1.88, 10.23, 41.83], [-1.88, 10.22, 39.38], [-0.07, 9.13, 38.35], [-1.87, 10.24, 35.22], [-0.06, 9.15, 34.18], [-0.06, 9.15, 31.73], [-1.88, 10.24, 30.7], [3.56, 7.0, 50.51], [5.37, 5.91, 49.47], [5.37, 5.91, 47.02], [3.56, 7.0, 45.99], [5.37, 5.9, 42.86], [3.56, 6.99, 41.83], [3.56, 6.99, 39.38], [5.37, 5.9, 38.35], [3.57, 7.01, 35.22], [5.38, 5.91, 34.21], [5.38, 5.88, 31.78], [3.57, 7.0, 30.79], [1.74, 10.23, 50.51], [3.55, 9.14, 49.47], [3.55, 9.14, 47.02], [1.74, 10.24, 45.99], [3.55, 9.13, 42.86], [1.74, 10.23, 41.83], [1.74, 10.22, 39.38], [3.55, 9.13, 38.35], [1.74, 10.24, 35.22], [3.55, 9.15, 34.2], [3.56, 9.17, 31.76], [1.75, 10.24, 30.7]], "largest_force_eV_per_A": 0.066}, "run_times": ["structure search with the learned potential PET-MAD and D3 (240 atoms): 839 s on 16 vCPUs (AMD EPYC).", "r²SCAN+rVV10 potentials and edges of a bulk crystal in our DFT code, 2 runs (8 to 24 atoms): 5 to 10 s each on 16 vCPUs (AMD EPYC).", "HSE06 band edges of a bulk crystal in our DFT code, 2 runs (8 to 24 atoms): 5 to 25 s each on 16 vCPUs (AMD EPYC).", "r²SCAN+rVV10 relaxation of a slab in our DFT code, 3 runs (96 to 240 atoms): 102 to 988 s each on 16 vCPUs (AMD EPYC, Intel Xeon).", "r²SCAN+rVV10 single point of a slab in our DFT code, 3 runs (96 to 240 atoms): 24 to 184 s each on 16 vCPUs (AMD EPYC)."]}